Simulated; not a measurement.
{"property": "nucleation of a metal on a surface: a small cluster, flat against heaped", "metal": "In", "atoms": 5, "substrate": "Ru(0001), with a full layer of H in fcc hollows", "series": ["In clusters on Ru(0001), with a full layer of H in fcc hollows, by the number of atoms", "Clusters of 5 atoms on Ru(0001), with a full layer of H in fcc hollows, by the metal", "Clusters of 5 In atoms, by the substrate"], "slab": "The slab was cut from the bulk crystal, with 4 atomic layers. The lowest 2 are held at the bulk's places. Its cell has 80 atoms.", "method": "Plane-wave PAW DFT, with a dipole correction, a 3×3 k-mesh and 0.15 eV of Gaussian smearing, from which the energies are extrapolated to none. r²SCAN+rVV10 (cutoff 510 eV) chose the structures. RPBE (510 eV) and PBEsol (510 eV) relaxed those again wherever they give a value, with no wider search. All are on r²SCAN+rVV10's lattice. In the DFT code each final energy had a search for lower electronic states with collinear spins, which doesn't try every magnetic order. There is no spin–orbit, zero-point or thermal term, and no vibrations were calculated. The free atom is in each method's lowest state, which needn't be the real atom's.", "search": "The learned potentials PET-MAD-S v1.6.0 and PET-OMat-S v1.0.0 (with D3) and a third one relaxed 470 random, grown and altered starts, and any that split or came within 4.3 Å of its periodic image was dropped. r²SCAN+rVV10 at 450 eV on a 2×2 k-mesh shifted off Γ began to relax 22 of their low structures, and went on with 8, of which 4 had the full settings. A potential also chose some of the relaxations' steps, but every structure here ends on DFT's own forces (at most 0.06 eV/Å, or 0.08 in the other relaxed methods).", "definitions": "A cluster is heaped if an atom sits on top of others, or stands over 1.2 Å above one and clearly further from the slab, so an upright one counts. Any other is called flat, and can be tilted, puckered or even three-dimensional. Either may be a saddle. One under which a bond of the slab has parted counts apart, as reacted. Reactions, alloying and defects weren't searched for. But for their difference, the energies are of the lower of flat and heaped, and a positive binding is a gain.", "known_errors": "This method missed our own marks against measurements. In r²SCAN+rVV10, dimers' binding on metals had a median error of 47% (0.09 eV; always guessing the measured median gives 34%), too strong in 6 of 14, with the right sign in 10 of 11 changes over 0.1 eV. Lone atoms' binding, nearly all on metals, had a median error of 26% (0.53 eV; always guessing the measured median gives 15%), too strong in 21 of 26, with the right sign in 48 of 62 changes over 0.1 eV. Whether the flat cluster of six is the lower gave the observed wetting in 50 of 59 pairs, and wrongly said 'wets' in 9 and 'does not wet' in 0, while guessing that metals alone are wetted gets 50. No nitride, silica or passivated face was among these. A search of twice the effort from another seed, on 25 random pairs of this sort, ended over 0.1 eV lower for 8 of 129 structures and as much higher for 1 (by at most 1.2 eV, or 11% of that one's binding against free atoms). It found 6 forms that the first hadn't, and missed 3. With a denser mesh (and a metal one layer thicker) or a wider sheet, the binding per atom of 12 clusters of four against free atoms moved by at most 0.09 eV (2%). Heaped less flat moved by at most 0.11 eV (10% of its mean size), but for one case whose new search missed the lowest heap, by 2.0 eV.", "doubts": ["Some of these results are doubtful; see the notes after them."], "energies_eV": {"heaped less flat, for the whole cluster (positive if flat is lower)": {"r²SCAN+rVV10": 0.47, "RPBE": 0.32, "PBEsol": 0.42}, "binding per atom, against lone adatoms": {"r²SCAN+rVV10": 0.07, "RPBE": -0.06, "PBEsol": 0.1}, "binding of the last atom, against a lone adatom": {"r²SCAN+rVV10": 0.11, "RPBE": -0.1, "PBEsol": 0.18}, "binding per atom, against free atoms": {"r²SCAN+rVV10": 2.63, "RPBE": 1.84, "PBEsol": 2.66}, "binding against two clusters, of 3 and 2 atoms": {"r²SCAN+rVV10": 0.16, "RPBE": -0.11, "PBEsol": 0.2}}, "agreement_on_the_sign": {"heaped less flat, for the whole cluster (positive if flat is lower)": "all 3 methods agree", "binding per atom, against lone adatoms": "the methods disagree"}, "structures_in_r²SCAN+rVV10": {"surface_cell_ang": [[10.79, 0.0], [-5.39, 9.34]], "flat": {"shape": "planar", "raised_atoms": 0, "distances_between_neighbours_ang": [3.19, 3.23, 3.24, 3.3, 3.31, 3.32, 3.32], "each_atom's_nearest_in_the_slab_ang": ["H 2.20, H 2.43", "H 2.20, H 2.43", "H 2.20, H 2.41, H 2.41", "H 2.26, H 2.31", "H 2.26, H 2.32"], "heights_over_the_clean_slab's_highest_atom_but_H_ang": [2.78, 2.78, 2.71, 2.81, 2.81], "largest_move_of_a_slab_atom_but_H_ang": 0.04, "bader_charge_e": 1.83, "atoms'_Hirshfeld_moments_muB": [0.0, 0.0, 0.0, 0.0, 0.0], "moment_of_the_cell_muB": 0.0, "work_function_eV": 4.23, "binding_within_the_cluster_lifted_off_and_frozen_eV": 6.34, "binding_of_that_frozen_cluster_to_the_slab_eV": 6.82, "distance_to_its_periodic_image_ang": 4.3, "atoms_from_its_middle_ang": ["In -2.31 0.51 0.00", "In -0.69 -2.24 0.00", "In 1.01 0.59 -0.07", "In 2.62 -2.22 0.03", "In -0.63 3.37 0.03"], "nearest_slab_atoms_ang": ["H -3.31 1.27 -1.80", "H -0.56 -3.50 -1.79", "H 2.21 1.28 -1.78", "H -1.97 3.59 -1.77", "H 2.12 -3.50 -1.77", "H 3.52 -1.07 -1.75", "H 0.84 3.59 -1.75", "H -0.59 1.26 -1.74", "H 0.80 -1.14 -1.74", "H -1.96 -1.13 -1.76", "Ru 3.50 -2.65 -2.74", "Ru -0.55 4.36 -2.74", "Ru -3.27 -0.32 -2.76", "Ru -1.92 -2.67 -2.76", "Ru 0.80 2.02 -2.75", "Ru 2.15 -0.32 -2.75", "H 4.83 -3.44 -1.72", "Ru 0.80 -2.67 -2.76", "Ru -1.91 2.02 -2.76", "Ru -0.56 -0.32 -2.74", "H -4.60 -1.09 -1.73", "H -3.24 -3.43 -1.73"]}, "heaped": {"shape": "three-dimensional", "raised_atoms": 1, "distances_between_neighbours_ang": [3.08, 3.08, 3.1, 3.28, 3.28, 3.33, 3.33, 3.36], "each_atom's_nearest_in_the_slab_ang": ["H 2.12, H 2.33, H 2.42", "H 4.32", "H 2.10", "H 2.12, H 2.32, H 2.43", "H 2.29, H 2.29"], "heights_over_the_clean_slab's_highest_atom_but_H_ang": [2.61, 5.05, 2.66, 2.61, 2.81], "largest_move_of_a_slab_atom_but_H_ang": 0.06, "bader_charge_e": 1.69, "atoms'_Hirshfeld_moments_muB": [0.0, 0.0, 0.0, 0.0, 0.0], "moment_of_the_cell_muB": 0.0, "work_function_eV": 4.1, "binding_within_the_cluster_lifted_off_and_frozen_eV": 6.27, "binding_of_that_frozen_cluster_to_the_slab_eV": 6.41, "distance_to_its_periodic_image_ang": 6.5, "atoms_from_its_middle_ang": ["In -0.70 -1.54 -0.54", "In -0.59 0.34 1.90", "In -2.31 1.32 -0.49", "In 0.98 1.38 -0.54", "In 2.62 -1.51 -0.34"], "nearest_slab_atoms_ang": ["H -3.37 1.95 -2.19", "H -0.59 -2.88 -2.17", "H 2.20 1.95 -2.17", "H 3.50 -0.39 -2.13", "H 2.09 -2.83 -2.13", "H -0.61 1.99 -2.12", "H -2.03 -0.47 -2.12", "H 0.80 -0.46 -2.11", "Ru 0.77 2.69 -3.11", "Ru -1.95 -2.01 -3.11", "Ru 3.48 -2.01 -3.11", "Ru -3.31 0.34 -3.13", "Ru -1.94 2.70 -3.13", "Ru 0.77 -2.00 -3.12", "Ru 2.12 0.34 -3.12", "H 4.81 -2.77 -2.09", "Ru -0.59 0.34 -3.12", "H 0.76 4.22 -2.09", "H -3.27 -2.77 -2.09", "H -4.62 -0.42 -2.10", "H -1.94 4.21 -2.10"]}}, "lone_adatom": {"binding_against_the_free_atom_eV": {"r²SCAN+rVV10": 2.56, "RPBE": 1.9, "PBEsol": 2.56}, "in_r²SCAN+rVV10": {"each_atom's_nearest_in_the_slab_ang": ["H 2.36, H 2.37, H 2.37"], "heights_over_the_clean_slab's_highest_atom_but_H_ang": [2.76], "largest_move_of_a_slab_atom_but_H_ang": 0.02, "bader_charge_e": 0.55, "atoms'_Hirshfeld_moments_muB": [0.0], "moment_of_the_cell_muB": 0.0, "work_function_eV": 4.59}}, "free_atom's_unpaired_electrons": {"r²SCAN+rVV10": 1.0, "RPBE": 1.0, "PBEsol": 1.0}, "clean_slab_in_r²SCAN+rVV10": {"work_function_eV": 5.06}, "other_runs": "Those of the lone adatom, the clean slab and the other references are in this pair's record of two atoms, and each smaller cluster's in its own.", "notes_on_the_results": {"doubts": ["With 5 In a learned potential gave a lower structure that came too near its periodic image, such as an endless chain, so a larger cell may hold a lower and longer shape."]}, "run_times": ["relaxations with a learned potential, and not DFT, 5 runs (85 atoms): 1 to 19 s each on one shared H100.", "search for a cluster's structures on the learned potential PET-MAD-S v1.6.0 (85 atoms): 345 s on 8 vCPUs (AMD EPYC).", "search for a cluster's structures on the learned potential PET-OMat-S v1.0.0 (85 atoms): 278 s on 8 vCPUs (Intel Xeon).", "r²SCAN+rVV10 points of a first look at a cluster, in the DFT code, 8 runs (85 atoms): 74 to 134 s each on 8 vCPUs (AMD EPYC, AMD EPYC 9755, Intel Xeon).", "r²SCAN+rVV10 points of a first look at a cluster (first steps chosen on PET-MAD-S v1.6.0, corrected to them), in the DFT code, 8 runs (85 atoms): 88 to 242 s each on 8 vCPUs (AMD EPYC, AMD EPYC 9755, Intel Xeon).", "r²SCAN+rVV10 points of a first look at a cluster (first steps chosen on PET-OMat-S v1.0.0, corrected to them), in the DFT code, 6 runs (85 atoms): 82 to 204 s each on 8 vCPUs (AMD EPYC, AMD EPYC 9755, Intel Xeon).", "r²SCAN+rVV10 points that relax a cluster (first steps chosen on PET-MAD-S v1.6.0, corrected to them), in the DFT code (85 atoms): 147 s on 8 vCPUs (Intel Xeon).", "r²SCAN+rVV10 points that relax a cluster, with the search for lower states (first steps chosen on PET-MAD-S v1.6.0, corrected to them), in the DFT code, 3 runs (85 atoms): 872 to 1,693 s each on 16 vCPUs (AMD EPYC, Intel Xeon).", "r²SCAN+rVV10 points that relax a cluster, with the search for lower states (first steps chosen on PET-OMat-S v1.0.0, corrected to them), in the DFT code (85 atoms): 1,536 s on 16 vCPUs (AMD EPYC).", "RPBE points that relax a cluster, with the search for lower states (first steps chosen on PET-MAD-S v1.6.0, corrected to them), in the DFT code, 2 runs (85 atoms): 590 to 857 s each on 16 vCPUs (AMD EPYC, Intel Xeon).", "PBEsol points that relax a cluster, with the search for lower states (first steps chosen on PET-MAD-S v1.6.0, corrected to them), in the DFT code, 2 runs (85 atoms): 405 to 1,067 s each on 16 vCPUs (AMD EPYC, Intel Xeon).", "r²SCAN+rVV10 single points of a cluster lifted off its slab, with the search for lower states, in the DFT code, 2 runs (5 atoms): 644 to 740 s each on 8 vCPUs (AMD EPYC 9755, Intel Xeon)."]}